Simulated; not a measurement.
{"material": "Cmce Ga(111) on P6₃/mmc WS₂(0001)", "family": "metals on semiconductors and insulators", "design": {"substrate": "WS2", "film": "Ga", "fit": 1}, "method": "One abrupt interface between two stoichiometric slabs in vacuum, at 0 K, with the film strained to the substrate. Each crystal was relaxed beforehand in r²SCAN+rVV10 in VASP. The learned potential PET-MAD ranked its faces and endings, and with D3 chose the arrangement, and but for a ferromagnet set the film's thinning and inner displacements and each slab's far face, which DFT holds as they are. r²SCAN+rVV10 in our DFT code (PAW, 480 eV, dipole correction) relaxed up to 6 Å on each side of the interface, and the same atoms of each slab alone, for up to three pairs of endings. The values are those of the pair with the highest work of separation less what its two cuts cost in the potential. Band edges are those of the unstrained bulk crystals in HSE06, plus any spin–orbit shift from r²SCAN in VASP, lined up by the atoms' potentials in each slab's middle, and followed to the interface along any field there.", "check_against_measurements": {"summary": "The barriers were compared with published measurements on 249 pairs, whatever face was measured and with a pair's two barriers related by its measured gap, and were 0.45 eV off for electrons and 0.53 for holes (root mean square), with the largest misses on wide gaps. Their differences between two substrates under one metal beat predicting none, though for electrons only narrowly without the gaps of over 5 eV, but those between two metals on one substrate didn't: they were 0.44 eV off against 0.38, though 70% of those measured at 0.2 eV or more had the right sign. The works were compared with those of 62 pairs, mostly from liquid drops on ceramics or glass and then raised by 28% (the median by which the solid metals' calculated surface energies exceed their liquids' measured surface tensions), and were 0.76 J/m² too high on average, most of all on nitrides, SiC and diamond, and their differences were worse than predicting none (1.04 against 0.54 J/m²). The dipole is unchecked. Where two metals' barriers were calculated to differ by 0.65 eV or more, the measured difference was typically a third of that, so a ranking of metals is the calculation's, and may not hold in real contacts. The 25 electron barriers that were calculated at 0.6 eV or less, with 1.5 eV or more for holes, were 0.5 eV too low on average. About a fifth of the library was added after this comparison: most of its magnets, ordered alloys and semimetals, every crystal of over 24 atoms, and those with Pr, Nd or a noble gas. Eleven electron barriers with those metals, seven of them Cr's, were then 0.77 eV off, or 0.43 without Cr on BN, which was 2.2 eV too low. Three more were stopped unfinished.", "properties": {"electron barrier": {"bar": "missed, with an error in a change of substrate of 0.63 eV, against a bar of 0.40 and 1.31 for predicting no change", "least_change_taken_as_resolved": "0.65 eV"}, "hole barrier": {"bar": "missed, with an error in a change of substrate of 0.80 eV, against a bar of 0.40 and 1.71 for predicting no change", "least_change_taken_as_resolved": "0.8 eV"}}, "failed": {"a barrier's change between two metals on one substrate": "an error of 0.44 eV, against a bar of 0.40 and 0.38 for predicting no change", "work of separation": "an error in a change of 1.04 J/m², against a bar of 0.45 and 0.54 for predicting no change"}}, "known_limit": "Against measurements of liquid metals on crystals with a gap, this method's works of separation did worse than predicting no change. They are those of ideal, clean faces, and can be many times the measured ones, above all on diamond, SiC and nitrides.", "warnings": ["Nothing tests whether the two crystals would react, or whether this interface could be grown. Other faces, endings or oxygen contents can give very different values."], "substrate": {"formula": "WS2", "space_group": "P6_3/mmc", "lattice_lengths_A": [3.167, 3.167, 12.419], "face": "(0001)", "cells_in_the_ending": 1, "outer_planes_before_relaxing": "S, W at 1.6 Å", "hse06_gap_eV": 1.5, "spin_orbit_coupling_included": true, "bare_ionisation_energy_eV": 5.46, "bare_electron_affinity_eV": 3.95}, "film": {"formula": "Ga", "space_group": "Cmce", "lattice_lengths_A": [4.465, 7.564, 4.483], "face": "(111)", "cells_in_the_ending": 1, "outer_planes_before_relaxing": "Ga, Ga at 0.5 Å, Ga at 0.9 Å, Ga at 1.4 Å", "bare_work_function_eV": 4.33}, "fit": "4 cells of Ga(111) on 12 of WS₂(0001), with [10-1] along [11-20], in 104.3 Å² and 208 atoms; the film is strained by +0.4% and +0.1% in the plane and +0.1% along its normal", "values": {"electron_barrier_eV": 0.42, "hole_barrier_eV": 1.08, "work_of_separation_J_per_m2": 0.43, "shortest_distance_across_A": 2.81, "interface_dipole_eV": -0.05}, "standard_errors": {}, "definitions": {"electron_barrier_eV": "The substrate's conduction edge less the Fermi level.", "hole_barrier_eV": "The Fermi level less the substrate's valence edge.", "work_of_separation_J_per_m2": "The energy to part the interface into two relaxed slabs, with the film still strained.", "shortest_distance_across_A": "The shortest distance between an atom of the substrate and one of the film.", "interface_dipole_eV": "How far joining raises the film's levels against the substrate's, from where a common vacuum level puts them."}, "search": ["the learned potential PET-MAD, with D3's dispersion, relaxed 32 placings, and has a work of separation of 0.65 J/m² for this one", "WS₂ ends, before relaxing and in one cell of its face, in S, W at 1.6 Å", "Ga ends, before relaxing and in one cell of its face, in Ga, Ga at 0.5 Å, Ga at 0.9 Å, Ga at 1.4 Å"], "other_endings": [], "bonding": "shortest distance across 2.81 Å (Ga–S, the film's atom first); contacts within 1.17 times their covalent radii and 0.7 Å of both atoms' shortest: none", "structure": {"cell_A": [[-6.335, 0.0, 0.0], [0.0, -16.458, 0.0], [0.0, 0.0, 48.0]], "symbols": "S W S S W S S W S S W S S W S S W S S W S S W S S W S S W S S W S S W S S W S S W S S W S S W S S W S S W S S W S S W S S W S S W S S W S S W S S W S S W S S W S S W S S W S S W S S W S S W S S W S S W S S W S S W S S W S S W S S W S S W S S W S S W S S W S S W S S W S S W S S W S S W S Ga Ga Ga Ga Ga Ga Ga Ga Ga Ga Ga Ga Ga Ga Ga Ga Ga Ga Ga Ga Ga Ga Ga Ga Ga Ga Ga Ga Ga Ga Ga Ga Ga Ga Ga Ga Ga Ga Ga Ga Ga Ga Ga Ga Ga Ga Ga Ga Ga Ga Ga Ga Ga Ga Ga Ga Ga Ga Ga Ga Ga Ga Ga Ga", "substrate_atoms": 144, "positions_from_the_learned_potential_A": [[-3.17, -12.8, 7.05], [-4.75, -11.89, 8.61], [-3.17, -12.8, 10.18], [-4.75, -11.89, 13.23], [-3.17, -12.8, 14.79], [-4.75, -11.89, 16.35], [-3.17, -12.8, 19.44], [-4.75, -11.89, 21.0], [-3.17, -12.8, 22.56], [-4.75, -11.89, 25.61], [-3.16, -12.79, 27.18], [-4.76, -11.89, 28.74], [-6.33, -12.8, 7.05], [-1.58, -11.89, 8.61], [-6.33, -12.8, 10.18], [-1.58, -11.89, 13.23], [0.0, -12.8, 14.79], [-1.58, -11.89, 16.35], [0.0, -12.8, 19.44], [-1.58, -11.89, 21.0], [0.0, -12.8, 22.56], [-1.58, -11.88, 25.61], [-6.33, -12.81, 27.18], [-1.58, -11.89, 28.74], [-1.58, -10.06, 7.05], [-3.17, -9.14, 8.61], [-1.58, -10.06, 10.18], [-3.17, -9.14, 13.23], [-1.58, -10.06, 14.79], [-3.17, -9.14, 16.35], [-1.58, -10.06, 19.44], [-3.17, -9.14, 21.0], [-1.58, -10.06, 22.56], [-3.18, -9.14, 25.64], [-1.6, -10.07, 27.2], [-3.21, -9.18, 28.76], [-3.17, -7.32, 7.05], [-4.75, -6.4, 8.61], [-3.17, -7.31, 10.18], [-4.75, -6.4, 13.23], [-3.17, -7.31, 14.79], [-4.75, -6.4, 16.35], [-3.17, -7.31, 19.44], [-4.75, -6.4, 21.0], [-3.17, -7.31, 22.56], [-4.76, -6.42, 25.64], [-3.19, -7.32, 27.22], [-4.79, -6.37, 28.77], [-4.75, -10.06, 7.05], [-0.0, -9.14, 8.61], [-4.75, -10.06, 10.18], [0.0, -9.14, 13.23], [-4.75, -10.06, 14.79], [0.0, -9.14, 16.35], [-4.75, -10.06, 19.44], [0.0, -9.14, 21.0], [-4.75, -10.06, 22.56], [-0.02, -9.14, 25.63], [-4.77, -10.07, 27.19], [-0.02, -9.16, 28.76], [-6.33, -7.32, 7.05], [-1.58, -6.4, 8.61], [-6.33, -7.31, 10.18], [-1.58, -6.4, 13.23], [0.0, -7.31, 14.79], [-1.58, -6.4, 16.35], [0.0, -7.31, 19.44], [-1.58, -6.4, 21.0], [0.0, -7.31, 22.56], [-1.6, -6.42, 25.63], [-0.02, -7.32, 27.21], [-1.6, -6.38, 28.76], [-1.58, -4.57, 7.05], [-3.17, -3.66, 8.61], [-1.58, -4.57, 10.18], [-3.17, -3.66, 13.23], [-1.58, -4.57, 14.79], [-3.17, -3.66, 16.35], [-1.58, -4.57, 19.44], [-3.17, -3.66, 21.0], [-1.58, -4.57, 22.56], [-3.16, -3.66, 25.59], [-1.58, -4.57, 27.17], [-3.16, -3.65, 28.72], [-3.17, -1.83, 7.05], [-4.75, -0.92, 8.61], [-3.17, -1.83, 10.18], [-4.75, -0.91, 13.23], [-3.17, -1.83, 14.79], [-4.75, -0.91, 16.35], [-3.17, -1.83, 19.44], [-4.75, -0.91, 21.0], [-3.17, -1.83, 22.56], [-4.72, -0.91, 25.6], [-3.14, -1.83, 27.17], [-4.72, -0.93, 28.73], [-4.75, -4.57, 7.05], [-0.0, -3.66, 8.61], [-4.75, -4.57, 10.18], [-6.33, -3.66, 13.23], [-4.75, -4.57, 14.79], [-6.33, -3.66, 16.35], [-4.75, -4.57, 19.44], [-6.33, -3.66, 21.0], [-4.75, -4.57, 22.56], [-6.33, -3.67, 25.59], [-4.75, -4.57, 27.17], [-6.32, -3.65, 28.72], [-6.33, -1.83, 7.05], [-1.58, -0.92, 8.61], [-6.33, -1.83, 10.18], [-1.58, -0.91, 13.23], [0.0, -1.83, 14.79], [-1.58, -0.91, 16.35], [0.0, -1.83, 19.44], [-1.58, -0.91, 21.0], [0.0, -1.83, 22.56], [-1.55, -0.91, 25.61], [-6.3, -1.84, 27.16], [-1.54, -0.94, 28.74], [-1.58, -15.54, 7.05], [-3.17, -14.63, 8.61], [-1.58, -15.54, 10.18], [-3.17, -14.63, 13.23], [-1.58, -15.54, 14.79], [-3.17, -14.63, 16.35], [-1.58, -15.54, 19.44], [-3.17, -14.63, 21.0], [-1.58, -15.54, 22.56], [-3.14, -14.63, 25.62], [-1.55, -15.55, 27.19], [-3.12, -14.62, 28.75], [-4.75, -15.54, 7.05], [-0.0, -14.63, 8.61], [-4.75, -15.54, 10.18], [-6.33, -14.63, 13.23], [-4.75, -15.54, 14.79], [-6.33, -14.63, 16.35], [-4.75, -15.54, 19.44], [-6.33, -14.63, 21.0], [-4.75, -15.54, 22.56], [-6.31, -14.64, 25.62], [-4.73, -15.55, 27.19], [-6.31, -14.63, 28.75], [-6.15, -8.39, 40.95], [-5.1, -4.31, 40.71], [-3.21, -5.98, 40.58], [-0.32, -6.27, 39.83], [-4.64, -5.34, 38.26], [-0.44, -9.64, 37.98], [-0.0, -7.27, 37.39], [-3.66, -7.43, 36.98], [-1.63, -6.46, 35.43], [-5.27, -6.67, 34.94], [-4.86, -4.28, 34.4], [-0.58, -8.57, 34.19], [-4.9, -7.8, 32.49], [-3.65, -3.96, 31.84], [-0.15, -9.76, 31.63], [-5.38, -5.71, 31.3], [-1.4, -4.27, 40.95], [-0.34, -0.2, 40.71], [-4.79, -1.87, 40.58], [-1.91, -2.16, 39.83], [-6.22, -1.23, 38.26], [-2.03, -5.52, 37.98], [-1.59, -3.15, 37.39], [-5.25, -3.31, 36.98], [-3.23, -2.39, 35.44], [-0.54, -2.58, 34.92], [-0.15, -0.17, 34.49], [-2.24, -4.44, 34.11], [-0.19, -3.63, 32.4], [-5.43, -16.3, 31.97], [-1.73, -5.65, 31.67], [-0.92, -1.53, 31.24], [-2.98, -0.16, 40.95], [-1.93, -12.54, 40.71], [-0.04, -14.21, 40.58], [-3.49, -14.5, 39.83], [-1.47, -13.57, 38.26], [-3.61, -1.41, 37.98], [-3.17, -15.5, 37.39], [-0.49, -15.66, 36.98], [-4.82, -14.68, 35.44], [-2.14, -14.87, 34.94], [-1.7, -12.49, 34.4], [-3.87, -0.34, 34.21], [-1.84, -16.0, 32.53], [-0.7, -12.21, 31.79], [-3.51, -1.51, 31.88], [-2.56, -14.03, 31.24], [-4.57, -12.5, 40.95], [-3.51, -8.43, 40.71], [-1.62, -10.1, 40.58], [-5.07, -10.38, 39.83], [-3.06, -9.46, 38.26], [-5.2, -13.75, 37.98], [-4.75, -11.38, 37.39], [-2.08, -11.54, 36.98], [-0.05, -10.63, 35.43], [-3.7, -10.81, 34.93], [-3.24, -8.42, 34.49], [-5.41, -12.68, 34.09], [-3.38, -11.9, 32.4], [-2.04, -8.04, 32.08], [-5.15, -13.85, 31.75], [-3.72, -9.73, 31.27]], "relaxed_positions_A": [[-3.17, -12.8, 7.05], [-4.75, -11.89, 8.61], [-3.17, -12.8, 10.18], [-4.75, -11.89, 13.23], [-3.17, -12.8, 14.79], [-4.75, -11.89, 16.35], [-3.17, -12.8, 19.44], [-4.75, -11.89, 21.0], [-3.17, -12.8, 22.56], [-4.75, -11.9, 25.63], [-3.16, -12.8, 27.2], [-4.75, -11.89, 28.77], [-6.33, -12.8, 7.05], [-1.58, -11.89, 8.61], [-6.33, -12.8, 10.18], [-1.58, -11.89, 13.23], [0.0, -12.8, 14.79], [-1.58, -11.89, 16.35], [0.0, -12.8, 19.44], [-1.58, -11.89, 21.0], [0.0, -12.8, 22.56], [-1.58, -11.89, 25.63], [-6.33, -12.81, 27.2], [-1.58, -11.88, 28.76], [-1.58, -10.06, 7.05], [-3.17, -9.14, 8.61], [-1.58, -10.06, 10.18], [-3.17, -9.14, 13.23], [-1.58, -10.06, 14.79], [-3.17, -9.14, 16.35], [-1.58, -10.06, 19.44], [-3.17, -9.14, 21.0], [-1.58, -10.06, 22.56], [-3.17, -9.15, 25.63], [-1.59, -10.06, 27.19], [-3.19, -9.16, 28.76], [-3.17, -7.32, 7.05], [-4.75, -6.4, 8.61], [-3.17, -7.31, 10.18], [-4.75, -6.4, 13.23], [-3.17, -7.31, 14.79], [-4.75, -6.4, 16.35], [-3.17, -7.31, 19.44], [-4.75, -6.4, 21.0], [-3.17, -7.31, 22.56], [-4.75, -6.41, 25.63], [-3.17, -7.32, 27.19], [-4.77, -6.39, 28.76], [-4.75, -10.06, 7.05], [-0.0, -9.14, 8.61], [-4.75, -10.06, 10.18], [0.0, -9.14, 13.23], [-4.75, -10.06, 14.79], [0.0, -9.14, 16.35], [-4.75, -10.06, 19.44], [0.0, -9.14, 21.0], [-4.75, -10.06, 22.56], [-0.01, -9.15, 25.62], [-4.76, -10.07, 27.18], [-0.0, -9.15, 28.75], [-6.33, -7.32, 7.05], [-1.58, -6.4, 8.61], [-6.33, -7.31, 10.18], [-1.58, -6.4, 13.23], [0.0, -7.31, 14.79], [-1.58, -6.4, 16.35], [0.0, -7.31, 19.44], [-1.58, -6.4, 21.0], [0.0, -7.31, 22.56], [-1.59, -6.41, 25.62], [-0.01, -7.32, 27.19], [-1.59, -6.4, 28.75], [-1.58, -4.57, 7.05], [-3.17, -3.66, 8.61], [-1.58, -4.57, 10.18], [-3.17, -3.66, 13.23], [-1.58, -4.57, 14.79], [-3.17, -3.66, 16.35], [-1.58, -4.57, 19.44], [-3.17, -3.66, 21.0], [-1.58, -4.57, 22.56], [-3.16, -3.66, 25.61], [-1.58, -4.58, 27.18], [-3.16, -3.66, 28.74], [-3.17, -1.83, 7.05], [-4.75, -0.92, 8.61], [-3.17, -1.83, 10.18], [-4.75, -0.91, 13.23], [-3.17, -1.83, 14.79], [-4.75, -0.91, 16.35], [-3.17, -1.83, 19.44], [-4.75, -0.91, 21.0], [-3.17, -1.83, 22.56], [-4.74, -0.91, 25.61], [-3.15, -1.83, 27.17], [-4.74, -0.93, 28.74], [-4.75, -4.57, 7.05], [-0.0, -3.66, 8.61], [-4.75, -4.57, 10.18], [-6.33, -3.66, 13.23], [-4.75, -4.57, 14.79], [-6.33, -3.66, 16.35], [-4.75, -4.57, 19.44], [-6.33, -3.66, 21.0], [-4.75, -4.57, 22.56], [-6.33, -3.66, 25.61], [-4.75, -4.57, 27.18], [-6.33, -3.66, 28.75], [-6.33, -1.83, 7.05], [-1.58, -0.92, 8.61], [-6.33, -1.83, 10.18], [-1.58, -0.91, 13.23], [0.0, -1.83, 14.79], [-1.58, -0.91, 16.35], [0.0, -1.83, 19.44], [-1.58, -0.91, 21.0], [0.0, -1.83, 22.56], [-1.57, -0.91, 25.61], [-6.32, -1.83, 27.17], [-1.56, -0.93, 28.75], [-1.58, -15.54, 7.05], [-3.17, -14.63, 8.61], [-1.58, -15.54, 10.18], [-3.17, -14.63, 13.23], [-1.58, -15.54, 14.79], [-3.17, -14.63, 16.35], [-1.58, -15.54, 19.44], [-3.17, -14.63, 21.0], [-1.58, -15.54, 22.56], [-3.16, -14.63, 25.63], [-1.57, -15.55, 27.19], [-3.14, -14.63, 28.76], [-4.75, -15.54, 7.05], [-0.0, -14.63, 8.61], [-4.75, -15.54, 10.18], [-6.33, -14.63, 13.23], [-4.75, -15.54, 14.79], [-6.33, -14.63, 16.35], [-4.75, -15.54, 19.44], [-6.33, -14.63, 21.0], [-4.75, -15.54, 22.56], [-6.32, -14.63, 25.63], [-4.74, -15.55, 27.19], [-6.32, -14.63, 28.76], [-6.12, -8.48, 41.01], [-5.07, -4.4, 40.77], [-3.18, -6.07, 40.64], [-0.29, -6.36, 39.9], [-4.61, -5.43, 38.33], [-0.42, -9.73, 38.04], [0.03, -7.36, 37.45], [-3.63, -7.52, 37.04], [-1.6, -6.47, 35.51], [-5.29, -6.7, 34.99], [-4.83, -4.31, 34.53], [-0.61, -8.61, 34.2], [-4.9, -7.75, 32.56], [-3.72, -3.93, 31.8], [-0.2, -9.72, 31.77], [-5.51, -5.68, 31.4], [-1.37, -4.36, 41.01], [-0.31, -0.29, 40.77], [-4.76, -1.96, 40.64], [-1.88, -2.25, 39.9], [-6.19, -1.32, 38.33], [-2.0, -5.61, 38.04], [-1.56, -3.24, 37.45], [-5.22, -3.4, 37.04], [-3.2, -2.4, 35.51], [-0.54, -2.59, 35.0], [-0.12, -0.19, 34.57], [-2.24, -4.49, 34.14], [-0.16, -3.64, 32.58], [-5.39, -16.23, 31.96], [-1.78, -5.56, 31.75], [-0.84, -1.55, 31.47], [-2.95, -0.25, 41.01], [-1.9, -12.63, 40.77], [-0.01, -14.3, 40.64], [-3.46, -14.59, 39.9], [-1.44, -13.66, 38.33], [-3.58, -1.5, 38.04], [-3.14, -15.59, 37.45], [-0.47, -15.75, 37.04], [-4.78, -14.7, 35.51], [-2.14, -14.91, 35.0], [-1.68, -12.53, 34.53], [-3.86, -0.38, 34.23], [-1.81, -15.99, 32.6], [-0.64, -12.17, 31.82], [-3.48, -1.47, 31.88], [-2.46, -13.96, 31.41], [-4.54, -12.59, 41.01], [-3.48, -8.52, 40.77], [-1.6, -10.19, 40.64], [-5.04, -10.48, 39.9], [-3.03, -9.55, 38.33], [-5.17, -13.84, 38.04], [-4.72, -11.47, 37.45], [-2.05, -11.63, 37.04], [-0.02, -10.64, 35.5], [-3.72, -10.82, 34.99], [-3.24, -8.43, 34.58], [-5.41, -12.73, 34.13], [-3.34, -11.88, 32.56], [-2.12, -7.97, 32.05], [-5.06, -13.79, 31.77], [-3.82, -9.75, 31.43]], "largest_force_eV_per_A": 0.078}, "run_times": ["structure search with the learned potential PET-MAD and D3 (208 atoms): 367 s on 16 vCPUs (AMD EPYC).", "r²SCAN+rVV10 potentials and edges of a bulk crystal in our DFT code (6 atoms): 7 s on 16 vCPUs (AMD EPYC).", "HSE06 band edges of a bulk crystal in our DFT code (6 atoms): 10 s on 16 vCPUs (AMD EPYC).", "r²SCAN+rVV10 relaxation of a slab in our DFT code, 3 runs (64 to 208 atoms): 91 to 1,053 s each on 16 vCPUs (AMD EPYC, Intel Xeon).", "r²SCAN+rVV10 single point of a slab in our DFT code (208 atoms): 213 s on 60 vCPUs (AMD EPYC).", "r²SCAN+rVV10 single point of a slab in our DFT code, 2 runs (64 to 144 atoms): 48 to 236 s each on 16 vCPUs (AMD EPYC)."]}